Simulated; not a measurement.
{"series": "Local modes of N_Se–v_Se(-1) across hosts", "what_changes": "the host", "about": "These values are gathered from the members' own records, and the series may have further members that aren't given here. A pair of members is compared in the methods that have both. The methods disagree on it if two put it in opposite orders, each by more than any stated margin, and it's otherwise too close to tell if one is within that margin. Signs are counted likewise. A percentage is null where the mean size is within the margin. Agreement between methods doesn't show that they're right.", "quantities": [{"quantity": "the harmonic wavenumber of the highest local vibrational mode of the defect's light atoms and their neighbours, in cm⁻¹", "methods_and_checks": ["Plane-wave PAW DFT in VASP, by finite displacements, in cells of 64 to 224 sites. Each method relaxes the defect itself, on one fixed lattice. A mode counts as local only outside the host's phonon bands, so a defect with none may still vibrate faster than one whose mode lies in a gap between them. Another method's value is for the mode that is highest in r²SCAN, though it may not be that method's own highest. It's r²SCAN's value times their ratio, which may be from a smaller cell or fewer k-points. A small v is a vacancy. For modes of heavier atoms, r²SCAN passed a check against 45 measured lines in semiconductors, with none in an oxide. It found no mode for one. Its harmonic values of the rest were 2.0% off on average and 9% at worst, and its changes between defects in one host were 8% off, with the right sign in 269 of the 270 that were over 3%. HSE06 was about 2% off, and PBEsol and RPBE 3 to 4% too low."], "members": [{"member": "bulk 2H-WSe₂", "note": "In r²SCAN it lies 93% above the host's phonon bands. The light atom with the largest share is N (97%), which is nearest to W at 1.99 Å and W at 2.01 Å. Its spin is undecided.", "r²SCAN": 604.0, "HSE06": 613.0, "PBEsol": 598.0, "RPBE": 584.0}, {"member": "zinc-blende ZnSe", "note": "In r²SCAN it lies 139% above the host's phonon bands. The light atom with the largest share is N (91%), which is nearest to Zn at 1.92 Å and Zn at 1.98 Å. Its form may be metastable in r²SCAN.", "r²SCAN": 595.0, "HSE06": 601.0, "PBEsol": 581.0, "RPBE": 578.0}], "agreement": {"margin": 10.0, "all methods": {"on_each_member's_sign": {"agree": 2, "disagree": 0}, "on_each_pair's_order": {"agree": 0, "disagree": 0, "too_close_to_tell": 1}}, "HSE06 against r²SCAN": {"on_each_member's_sign": {"agree": 2, "disagree": 0}, "on_each_pair's_order": {"agree": 0, "disagree": 0, "too_close_to_tell": 1}, "mean_difference": 7.5, "mean_absolute_difference_as_percent_of_the_mean_size": 1.3, "mean_absolute_difference_in_changes_between_members_as_percent_of_their_mean_size": null}, "PBEsol against r²SCAN": {"on_each_member's_sign": {"agree": 2, "disagree": 0}, "on_each_pair's_order": {"agree": 0, "disagree": 0, "too_close_to_tell": 1}, "mean_difference": -10.0, "mean_absolute_difference_as_percent_of_the_mean_size": 1.7, "mean_absolute_difference_in_changes_between_members_as_percent_of_their_mean_size": null}, "RPBE against r²SCAN": {"on_each_member's_sign": {"agree": 2, "disagree": 0}, "on_each_pair's_order": {"agree": 0, "disagree": 0, "too_close_to_tell": 1}, "mean_difference": -18.5, "mean_absolute_difference_as_percent_of_the_mean_size": 3.1, "mean_absolute_difference_in_changes_between_members_as_percent_of_their_mean_size": null}}}]}